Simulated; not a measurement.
{"formula": "Ru2O2F3", "space_group": "C2/c", "property": "a calculation that gave no result", "of": {"calculation": "magnetocrystalline anisotropy", "settings": {"functional": "r2SCAN", "self-consistent": false}}, "method": {"name": "magnetocrystalline anisotropy, for the crystal as relaxed in r²SCAN", "program": "dft"}, "notes": ["The remaining notes are on the crystal's structure and ground state.", "r²SCAN can choose the wrong magnetic order, or give one to a crystal that really has none."], "caution": "The crystal's structure or ground state is in some doubt; see the notes after the results.", "structure": {"cell": {"a": 12.268, "b": 4.897, "c": 5.396, "beta": 106.61}, "sites": [["Ru", "8f", 0.1593, 0.2453, 0.3217], ["O", "8f", 0.1965, 0.085, 0.6643], ["F", "4e", 0, 0.0949, 0.25], ["F", "8f", 0.104, 0.416, 0.9693]], "relaxed_in": "r²SCAN", "starting_structure": "a guess, made by putting other elements into another crystal's structure, and relaxing or resizing it with learned potentials"}, "ground_state": {"method": "r²SCAN", "program": "dft", "energy_above_hull_meV_per_atom": 0, "magnetic_order": "antiferromagnetic"}, "notes_on_the_results": {"notes": ["The anisotropy is not settled, since second variation couldn't be solved, and self-consistent runs alone aren't made for an order of so low a symmetry. The finest k-mesh has 50 points, with a smearing of 0.05 eV.", "The remaining notes are on the crystal's structure and ground state.", "In r²SCAN, a gap as narrow as this crystal's is often half the real one, or less."]}, "run_times": {"this_calculation": ["r²SCAN single point with force-theorem magnetic anisotropy, stopped by an error (28 atoms, 50 k-points, spin-polarised): 26 s on 16 vCPUs (AMD EPYC).", "r²SCAN single point (28 atoms, 50 k-points, spin-polarised): 19 s on 16 vCPUs (AMD EPYC).", "pymatgen, Ewald sums of magnetic dipoles: 1 s on 4 vCPUs (AMD EPYC).", "Together these used 12 vCPU-minutes."]}}